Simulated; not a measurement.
{"property": "ideal strength in uniaxial strain", "host": "GaSb", "host_structure": "zinc-blende", "load": "uniaxial strain normal to (1 0 0)", "series": ["Ideal strengths of zinc-blende GaSb", "The ideal strength of zinc-blende crystals in uniaxial strain normal to (1 0 0)"], "definition": "The crystal is stretched along z, the normal to (1 0 0), with that plane's lattice held, as in a film on a rigid substrate. Its atoms relax, and its planes may slide. The x axis is along [0 1 0]. The ideal strength is the first peak of the true stress against the engineering strain, along a path that keeps the cell's periodicity and the symmetry that the load leaves. It is an upper bound for a crystal with no defects, and real ones usually fail far below it.", "method": "r²SCAN, PBEsol and RPBE each relaxed the crystal and followed its own path, in VASP 6.6.1 (a patched build), in a cell of 2 atoms with 4,096 k-points and Gaussian smearing of 0.1 eV. All values are from plane waves to 600 eV and the PAW datasets Ga_h and Sb_d_GW. Stresses were corrected for the basis's Pulay stress. An optimiser of ours relaxed whatever the load's symmetry leaves free, until what was left should change the stress by about 1% or 0.02 GPa, though a point, even the peak, can be some 6% high where the crystal is about to give way. A fall of under 2% or 0.03 GPa isn't counted as a peak. The peak is the highest calculated point, so its strain can be off by half a step, and its stress can be about 2% low. HSE06 is a single point at r²SCAN's peak, on 125 k-points. Its stress is the slope of its energy along that path, with r²SCAN's change to the finer mesh added, so it only estimates its own peak. The runs had no spin, and at the highest stress a start from parallel moments found no lower state. r²SCAN's path was tested near its highest stress, and further back if it was unstable there. The test took the phonons by finite displacements (Phonopy), at the 16 wavevectors of a supercell of 32 atoms with 27 k-points, and long waves in every direction from the elastic constants under that stress. It misses instabilities at other wavevectors, and any that has healed by that strain. Wavevectors are in the conventional cell's reciprocal vectors. Gaps are those on the k-mesh. There is no spin–orbit coupling, zero-point motion or temperature.", "known_errors": "Values of this sort haven't been checked against measurements. In a sample of cases, a finer k-mesh with less smearing moved most peaks by under 1%, but several metals' by up to 7%. Where a curve pauses, the mesh can also decide whether that pause counts as the first peak, and so change the value severalfold. Single points in a second code, our DFT code, on the same structures gave most peak stresses within 2%, and all over 1 GPa within 6%. Where PBEsol's peak was estimated in the same way as HSE06's, as a test, it missed that functional's own by 1% at the median, but by over 10% in a few cases.", "doubts": ["Some of these results are doubtful; see the notes after them."], "peak_stress_GPa": {"r2SCAN": 13.8, "PBEsol": 12.8, "RPBE": 10.3, "HSE06": 14.0}, "agreement": "The methods span 3.7 GPa, or 29% of their mean size.", "strain_at_the_peak_percent": {"r2SCAN": 33.0, "PBEsol": 33.0, "RPBE": 33.0}, "how_the_path_ends": {"r2SCAN, PBEsol and RPBE": "The stress passes through a smooth peak."}, "earlier_instability": "In r²SCAN no tested phonon or long wave is clearly unstable at a strain of 27.0%, where the stress is 97% of its highest.", "peak_stress_over_modulus_under_this_load_r2SCAN": 0.161, "unstrained_crystal": {"space_group": "F-43m (216)", "conventional_cell_to_which_the_indices_refer": {"r2SCAN": {"a_ang": 6.135}, "PBEsol": {"a_ang": 6.113}, "RPBE": {"a_ang": 6.283}}, "modulus_under_this_load_from_the_elastic_constants_r2SCAN_GPa": 85, "the_same_from_a_parabola_through_the_path's_first_three_points_r2SCAN_GPa": 85, "structure_r2SCAN": {"cell_ang": [[3.068, 3.068, 0.0], [0.0, 3.068, 3.068], [3.068, 0.0, 3.068]], "atoms_ang": ["Ga 0.000 0.000 0.000", "Sb 1.534 1.534 1.534"]}}, "path_r2SCAN": {"columns": ["strain_percent", "stress_GPa", "energy_meV_per_atom", "volume_change_percent", "the_Ga–Sb_bond_that_stretches_most_ang", "gap_eV"], "rows": ["0.0 | 0.01 | 0.0 | 0.0 | 2.657 | 0.38", "1.2 | 1.01 | 1.1 | 1.2 | 2.667 | 0.26", "3.0 | 2.46 | 6.8 | 3.0 | 2.683 | 0.09", "6.0 | 4.7 | 26.2 | 6.0 | 2.711 | 0.0", "9.0 | 6.73 | 57.2 | 9.0 | 2.739 | 0.0", "12.0 | 8.49 | 98.5 | 12.0 | 2.767 | 0.0", "15.0 | 9.97 | 148.5 | 15.0 | 2.796 | 0.0", "18.0 | 11.2 | 205.9 | 18.0 | 2.825 | 0.0", "21.0 | 12.2 | 269.4 | 21.0 | 2.855 | 0.0", "24.0 | 12.9 | 337.5 | 24.0 | 2.885 | 0.0", "27.0 | 13.4 | 408.6 | 27.0 | 2.915 | 0.0", "30.0 | 13.7 | 481.7 | 30.0 | 2.946 | 0.0", "33.0 | 13.8 | 555.9 | 33.0 | 2.978 | 0.0", "36.0 | 13.7 | 630.1 | 36.0 | 3.009 | 0.0", "39.0 | 13.5 | 703.9 | 39.0 | 3.041 | 0.0", "42.0 | 13.1 | 775.8 | 42.0 | 3.074 | 0.0"]}, "tests_of_stability_r2SCAN": {"columns": ["strain_percent", "lowest_phonon", "stiffness_of_the_softest_long_wave_GPa"], "rows": ["27.0 | 1.41 THz at q = (0, 0.5, -0.5) | 6.7"]}, "path_PBEsol_strain_percent_and_stress_GPa": "0.0 0.01; 1.2 0.96; 3.0 2.33; 6.0 4.44; 9.0 6.31; 12.0 7.92; 15.0 9.32; 18.0 10.5; 21.0 11.3; 24.0 11.9; 27.0 12.4; 30.0 12.6; 33.0 12.8; 36.0 12.7; 39.0 12.4", "path_RPBE_strain_percent_and_stress_GPa": "0.0 -0.03; 1.2 0.78; 3.0 1.91; 6.0 3.66; 9.0 5.18; 12.0 6.49; 15.0 7.6; 18.0 8.53; 21.0 9.2; 24.0 9.68; 27.0 10.0; 30.0 10.2; 33.0 10.3; 36.0 10.2; 39.0 10.0", "at_the_highest_stress_r2SCAN": {"space_group": "I-4m2 (119)", "stresses_xx_yy_zz_yz_xz_xy_GPa_tension_positive": [3.35, 3.35, 13.8, 0.0, 0.0, 0.0], "bonds_in_the_cell_with_their_lengths_unstrained_and_here_ang": ["4 Ga–Sb: 2.66 to 2.98"], "structure": {"cell_ang": [[3.068, 3.068, 0.0], [0.0, 3.068, 4.08], [3.068, 0.0, 4.08]], "atoms_ang": ["Ga 0.000 0.000 0.000", "Sb 1.534 1.534 2.040"]}}, "gaps_there_on_HSE06's_mesh_eV": {"HSE06": 0.0, "r2SCAN": 0.0}, "notes_on_the_results": {"doubts": ["HSE06's estimate is rough, since on its coarser k-mesh the same estimate of r²SCAN's own stress is 6% off."]}, "run_times": ["r²SCAN relaxation of the crystal, in VASP (2 atoms): 235 s on 16 vCPUs (AMD EPYC).", "r²SCAN relaxations along the path, in VASP (2 atoms): 1,108 s on 16 vCPUs (AMD EPYC).", "r²SCAN single point at the peak, and a trial of moments, in VASP (2 atoms): 423 s on 16 vCPUs (AMD EPYC).", "HSE06 single point at the peak, in VASP (2 atoms): 1,663 s on 32 vCPUs (Intel Xeon).", "r²SCAN single point at the peak, in VASP (2 atoms): 42 s on 16 vCPUs (AMD EPYC).", "r²SCAN phonons and stiffness of the unstrained crystal, in VASP (32 atoms): 6,868 s on 32 vCPUs (Intel Xeon).", "r²SCAN phonons and stiffness of the strained crystal, in VASP (32 atoms): 22,666 s on 32 vCPUs (AMD EPYC).", "PBEsol relaxation of the crystal, in VASP (2 atoms): 38 s on 16 vCPUs (AMD EPYC).", "PBEsol relaxations along the path, in VASP (2 atoms): 340 s on 16 vCPUs (AMD EPYC).", "RPBE relaxation of the crystal, in VASP (2 atoms): 53 s on 16 vCPUs (AMD EPYC).", "RPBE relaxations along the path, in VASP (2 atoms): 944 s on 16 vCPUs (Intel Xeon)."]}